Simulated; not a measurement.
{"material": "Pm-3m ScAl₃(111) on P6₃mc ZnO(11-20)", "family": "metals on semiconductors and insulators", "design": {"substrate": "ZnO", "film": "ScAl3", "fit": 1}, "method": "One abrupt interface between two stoichiometric slabs in vacuum, at 0 K, with the film strained to the substrate. Indices are on the axes of each space group's standard setting. Each crystal was relaxed beforehand in r²SCAN+rVV10 in VASP. The learned potential PET-MAD ranked its faces and endings, and with D3 chose the arrangement, and but for magnetic metals and some other magnets set the film's thinning and inner displacements and each slab's far face, which DFT holds as they are. r²SCAN+rVV10 in our DFT code (PAW, 480 eV, dipole correction) relaxed up to 6 Å on each side of the interface, and the same atoms of each slab alone, for up to three pairs of endings. The values are those of the pair with the highest work of separation less the cost of its two cuts, which is the potential's less what the bare slabs gain in DFT. Band edges are those of the unstrained bulk crystals in HSE06, plus any spin–orbit shift from r²SCAN in VASP, lined up by the atoms' potentials in each slab's middle, and followed to the interface along any field there.", "check_against_measurements": {"summary": "The barriers were compared with published measurements on 249 pairs, whatever face was measured and with a pair's two barriers related by its measured gap, and were 0.45 eV off for electrons and 0.53 for holes (root mean square), with the largest misses on wide gaps. Their differences between two substrates under one metal beat predicting none, though for electrons only narrowly without the gaps of over 5 eV, but those between two metals on one substrate didn't: they were 0.44 eV off against 0.38, though 70% of those measured at 0.2 eV or more had the right sign. The works were compared with those of 62 pairs, mostly from liquid drops on ceramics or glass and then raised by 28% (the median by which the solid metals' calculated surface energies exceed their liquids' measured surface tensions), and were 0.76 J/m² too high on average, most of all on nitrides, SiC and diamond, and their differences were worse than predicting none (1.04 against 0.54 J/m²). The dipole is unchecked. Where two metals' barriers were calculated to differ by 0.65 eV or more, the measured difference was typically a third of that, so a ranking of metals is the calculation's, and may not hold in real contacts. The 25 electron barriers that were calculated at 0.6 eV or less, with 1.5 eV or more for holes, were 0.5 eV too low on average. About a fifth of the library was added after this comparison: most of its magnets, ordered alloys and semimetals, every crystal of over 24 atoms, and those with Pr, Nd or a noble gas. Eleven electron barriers with those metals, seven of them Cr's, were then 0.77 eV off, or 0.43 without Cr on BN, which was 2.2 eV too low. Three more were stopped unfinished.", "properties": {"electron barrier": {"bar": "missed, with an error in a change of substrate of 0.63 eV, against a bar of 0.40 and 1.31 for predicting no change", "least_change_taken_as_resolved": "0.65 eV"}, "hole barrier": {"bar": "missed, with an error in a change of substrate of 0.80 eV, against a bar of 0.40 and 1.71 for predicting no change", "least_change_taken_as_resolved": "0.8 eV"}}, "failed": {"a barrier's change between two metals on one substrate": "an error of 0.44 eV, against a bar of 0.40 and 0.38 for predicting no change", "work of separation": "an error in a change of 1.04 J/m², against a bar of 0.45 and 0.54 for predicting no change"}}, "known_limit": "Against measurements of liquid metals on crystals with a gap, this method's works of separation did worse than predicting no change. They are those of ideal, clean faces, and can be many times the measured ones, above all on diamond, SiC and nitrides.", "warnings": ["Nothing tests how far the two crystals would react in time, or whether this interface could be grown. Other faces, endings or oxygen contents can give very different values."], "caution": "Some of these results are doubtful; see the notes after them.", "substrate": {"formula": "ZnO", "space_group": "P6_3mc", "lattice_lengths_A": [3.232, 3.232, 5.202], "face": "(11-20)", "cells_in_the_ending": 1, "outer_planes_before_relaxing": "Zn₂O₂, Zn₂O₂ at 1.6 Å", "on_the_relaxed_bare_face": "each element's outermost atom lies at a depth of 0.0 Å for O and 0.2 Å for Zn", "hse06_gap_eV": 2.52, "r2scan_rvv10_gap_without_spin_orbit_coupling_eV": 1.19, "spin_orbit_coupling_included": true, "bare_ionisation_energy_eV": 7.15, "bare_electron_affinity_eV": 4.62}, "film": {"formula": "ScAl3", "space_group": "Pm-3m", "lattice_lengths_A": [4.079, 4.079, 4.079], "face": "(111)", "cells_in_the_ending": 1, "outer_planes_before_relaxing": "ScAl₃, ScAl₃ at 2.4 Å", "on_the_relaxed_bare_face": "each element's outermost atom lies at a depth of 0.0 Å for Al and 0.2 Å for Sc", "note": "The lattice lengths are the unstrained crystal's, and the bare levels the strained film's.", "bare_work_function_eV": 4.35}, "fit": "2 cells of ScAl₃(111) on 2 of ZnO(11-20), with [10-1] along [1-100], in 58.2 Å² and 152 atoms; the film is strained by +4.1% and −3.0% in the plane and −0.1% along its normal", "values": {"electron_barrier_eV": -0.09, "hole_barrier_eV": 2.61, "work_of_separation_J_per_m2": 2.02, "shortest_distance_across_A": 1.84, "interface_dipole_eV": -0.18}, "standard_errors": {"electron_barrier_eV": 0.2, "hole_barrier_eV": 0.2, "interface_dipole_eV": 0.2}, "definitions": {"electron_barrier_eV": "The substrate's conduction edge less the Fermi level.", "hole_barrier_eV": "The Fermi level less the substrate's valence edge.", "work_of_separation_J_per_m2": "The energy to part the interface into two relaxed slabs, with the film still strained.", "shortest_distance_across_A": "The shortest distance between an atom of the substrate and one of the film.", "interface_dipole_eV": "How far joining raises the film's levels against the substrate's, from where a common vacuum level puts them.", "standard_errors": "Rough allowances for tied endings, a field in a slab, charge in r²SCAN's bands or a semimetal's gap on the k-mesh. They aren't statistical, and leave out the method's own error."}, "search": ["the learned potential PET-MAD, with D3's dispersion, relaxed 32 placings, and has a work of separation of 2.10 J/m² for this one", "ZnO ends, before relaxing and in one cell of its face, in Zn₂O₂, Zn₂O₂ at 1.6 Å", "ScAl₃ ends, before relaxing and in one cell of its face, in ScAl₃, ScAl₃ at 2.4 Å"], "other_endings": [], "bonding": "shortest distance across 1.84 Å (Al–O, the film's atom first); contacts within 1.17 times their covalent radii and 0.7 Å of both atoms' shortest: Al–O 5.2 per nm² at 1.84–1.93 Å, Sc–O 3.4 per nm² at 2.06–2.30 Å, Al–Zn 6.9 per nm² at 2.44–2.51 Å, Sc–Zn 3.4 per nm² at 2.73–2.74 Å", "structure": {"cell_A": [[0.0, 5.598, 0.0], [-10.404, 0.0, 0.0], [0.0, 0.0, 46.08]], "symbols": "Zn Zn O O Zn Zn O O Zn Zn O O Zn Zn O O Zn Zn O O Zn Zn O O Zn Zn O O Zn Zn O O Zn Zn O O Zn Zn O O Zn Zn O O Zn Zn O O Zn Zn O O Zn Zn O O Zn Zn O O Zn Zn O O Zn Zn O O Zn Zn O O Zn Zn O O Zn Zn O O Zn Zn O O Zn Zn O O Zn Zn O O Zn Zn O O Zn Zn O O Zn Zn O O Zn Zn O O Zn Zn O O Sc Al Al Al Sc Al Al Al Sc Al Al Al Sc Al Al Al Sc Al Al Al Sc Al Al Al Sc Al Al Al Sc Al Al Al Sc Al Al Al Sc Al Al Al", "substrate_atoms": 112, "positions_from_the_learned_potential_A": [[-5.34, 0.71, 7.03], [-2.74, 4.9, 7.03], [-1.96, 0.98, 6.78], [-4.56, 4.63, 6.79], [-5.2, 3.69, 8.35], [-2.6, 1.91, 8.35], [-1.97, 3.76, 8.4], [-4.57, 1.84, 8.4], [-5.21, 0.92, 10.03], [-2.61, 4.68, 10.04], [-1.98, 0.95, 10.0], [-4.58, 4.65, 10.0], [-5.2, 3.73, 11.62], [-2.6, 1.87, 11.62], [-1.97, 3.73, 11.62], [-4.57, 1.87, 11.62], [-5.2, 0.93, 13.24], [-2.6, 4.66, 13.24], [-1.97, 0.93, 13.24], [-4.57, 4.66, 13.24], [-5.2, 3.73, 14.86], [-2.6, 1.87, 14.86], [-1.97, 3.73, 14.86], [-4.57, 1.87, 14.86], [-5.2, 0.93, 16.47], [-2.6, 4.66, 16.47], [-1.97, 0.93, 16.47], [-4.57, 4.66, 16.47], [-5.2, 3.73, 18.09], [-2.6, 1.87, 18.09], [-1.97, 3.73, 18.09], [-4.57, 1.87, 18.09], [-5.2, 0.93, 19.7], [-2.6, 4.66, 19.7], [-1.97, 0.93, 19.7], [-4.57, 4.66, 19.7], [-5.2, 3.73, 21.32], [-2.6, 1.87, 21.32], [-1.97, 3.73, 21.32], [-4.57, 1.87, 21.32], [-5.2, 0.93, 22.93], [-2.61, 4.66, 22.91], [-1.99, 0.93, 22.95], [-4.58, 4.66, 22.95], [-5.23, 3.7, 24.5], [-2.64, 1.87, 24.52], [-2.0, 3.73, 24.55], [-4.62, 1.83, 24.63], [-5.22, 0.89, 26.24], [-2.61, 4.65, 26.15], [-2.02, 0.92, 26.15], [-4.59, 4.62, 26.15], [-5.21, 3.71, 27.69], [-2.53, 1.73, 27.81], [-1.98, 3.71, 27.77], [-4.6, 1.62, 28.04], [-0.14, 0.71, 7.03], [-7.94, 4.9, 7.03], [-7.16, 0.98, 6.78], [-9.76, 4.63, 6.79], [-0.0, 3.69, 8.35], [-7.8, 1.91, 8.35], [-7.17, 3.76, 8.4], [-9.77, 1.84, 8.4], [-0.01, 0.92, 10.03], [-7.81, 4.68, 10.04], [-7.19, 0.95, 10.0], [-9.79, 4.65, 10.0], [-10.4, 3.73, 11.62], [-7.8, 1.87, 11.62], [-7.18, 3.73, 11.62], [-9.78, 1.87, 11.62], [-10.4, 0.93, 13.24], [-7.8, 4.66, 13.24], [-7.18, 0.93, 13.24], [-9.78, 4.66, 13.24], [-10.4, 3.73, 14.86], [-7.8, 1.87, 14.86], [-7.18, 3.73, 14.86], [-9.78, 1.87, 14.86], [-10.4, 0.93, 16.47], [-7.8, 4.66, 16.47], [-7.18, 0.93, 16.47], [-9.78, 4.66, 16.47], [-10.4, 3.73, 18.09], [-7.8, 1.87, 18.09], [-7.18, 3.73, 18.09], [-9.78, 1.87, 18.09], [-10.4, 0.93, 19.7], [-7.8, 4.66, 19.7], [-7.18, 0.93, 19.7], [-9.78, 4.66, 19.7], [-10.4, 3.73, 21.32], [-7.8, 1.87, 21.32], [-7.18, 3.73, 21.32], [-9.78, 1.87, 21.32], [-0.01, 0.94, 22.91], [-7.81, 4.67, 22.9], [-7.17, 0.93, 22.94], [-9.78, 4.69, 22.92], [-0.03, 3.75, 24.49], [-7.82, 1.86, 24.51], [-7.2, 3.72, 24.53], [-9.79, 1.9, 24.53], [-0.05, 1.02, 26.13], [-7.84, 4.65, 26.11], [-7.18, 0.9, 26.13], [-9.81, 4.77, 26.08], [-10.37, 3.99, 27.72], [-7.87, 1.71, 27.71], [-7.21, 3.61, 27.67], [-9.84, 2.05, 27.68], [-0.97, 5.14, 39.22], [-3.56, 3.73, 39.3], [-1.05, 2.34, 39.26], [-3.57, 0.95, 39.3], [-4.5, 5.14, 36.84], [-1.9, 0.95, 36.9], [-4.46, 2.34, 36.9], [-1.9, 3.74, 36.91], [-2.77, 2.34, 34.53], [-0.17, 3.74, 34.54], [-2.77, 5.14, 34.53], [-0.17, 0.94, 34.53], [-1.07, 5.1, 32.24], [-3.68, 3.78, 32.16], [-1.04, 2.32, 32.18], [-3.66, 0.98, 32.18], [-4.55, 5.35, 29.84], [-1.92, 0.93, 30.05], [-4.55, 2.51, 29.77], [-2.05, 3.78, 29.62], [-6.17, 2.34, 39.22], [-8.76, 0.93, 39.3], [-6.25, 5.14, 39.26], [-8.77, 3.75, 39.3], [-9.7, 2.34, 36.84], [-7.1, 3.74, 36.9], [-9.66, 5.14, 36.9], [-7.1, 0.94, 36.91], [-7.97, 5.14, 34.53], [-5.37, 0.94, 34.54], [-7.98, 2.34, 34.53], [-5.37, 3.74, 34.53], [-6.25, 2.36, 32.18], [-8.86, 0.92, 32.18], [-6.25, 5.14, 32.18], [-8.86, 3.71, 32.14], [-9.77, 2.22, 29.72], [-7.12, 3.85, 29.51], [-9.68, 5.01, 29.94], [-7.25, 0.88, 29.98]], "relaxed_positions_A": [[-5.34, 0.71, 7.03], [-2.74, 4.9, 7.03], [-1.96, 0.98, 6.78], [-4.56, 4.63, 6.79], [-5.2, 3.69, 8.35], [-2.6, 1.91, 8.35], [-1.97, 3.76, 8.4], [-4.57, 1.84, 8.4], [-5.21, 0.92, 10.03], [-2.61, 4.68, 10.04], [-1.98, 0.95, 10.0], [-4.58, 4.65, 10.0], [-5.2, 3.73, 11.62], [-2.6, 1.87, 11.62], [-1.97, 3.73, 11.62], [-4.57, 1.87, 11.62], [-5.2, 0.93, 13.24], [-2.6, 4.66, 13.24], [-1.97, 0.93, 13.24], [-4.57, 4.66, 13.24], [-5.2, 3.73, 14.86], [-2.6, 1.87, 14.86], [-1.97, 3.73, 14.86], [-4.57, 1.87, 14.86], [-5.2, 0.93, 16.47], [-2.6, 4.66, 16.47], [-1.97, 0.93, 16.47], [-4.57, 4.66, 16.47], [-5.2, 3.73, 18.09], [-2.6, 1.87, 18.09], [-1.97, 3.73, 18.09], [-4.57, 1.87, 18.09], [-5.2, 0.93, 19.7], [-2.6, 4.66, 19.7], [-1.97, 0.93, 19.7], [-4.57, 4.66, 19.7], [-5.2, 3.73, 21.32], [-2.6, 1.87, 21.32], [-1.97, 3.73, 21.32], [-4.57, 1.87, 21.32], [-5.19, 0.94, 22.96], [-2.6, 4.67, 22.92], [-1.99, 0.94, 22.95], [-4.57, 4.67, 22.93], [-5.23, 3.71, 24.5], [-2.64, 1.88, 24.54], [-1.99, 3.73, 24.55], [-4.61, 1.84, 24.65], [-5.2, 0.92, 26.29], [-2.59, 4.65, 26.17], [-2.02, 0.93, 26.16], [-4.57, 4.64, 26.1], [-5.19, 3.78, 27.68], [-2.47, 1.7, 27.86], [-1.94, 3.68, 27.74], [-4.56, 1.42, 28.17], [-0.14, 0.71, 7.03], [-7.94, 4.9, 7.03], [-7.16, 0.98, 6.78], [-9.76, 4.63, 6.79], [-0.0, 3.69, 8.35], [-7.8, 1.91, 8.35], [-7.17, 3.76, 8.4], [-9.77, 1.84, 8.4], [-0.01, 0.92, 10.03], [-7.81, 4.68, 10.04], [-7.19, 0.95, 10.0], [-9.79, 4.65, 10.0], [-10.4, 3.73, 11.62], [-7.8, 1.87, 11.62], [-7.18, 3.73, 11.62], [-9.78, 1.87, 11.62], [-10.4, 0.93, 13.24], [-7.8, 4.66, 13.24], [-7.18, 0.93, 13.24], [-9.78, 4.66, 13.24], [-10.4, 3.73, 14.86], [-7.8, 1.87, 14.86], [-7.18, 3.73, 14.86], [-9.78, 1.87, 14.86], [-10.4, 0.93, 16.47], [-7.8, 4.66, 16.47], [-7.18, 0.93, 16.47], [-9.78, 4.66, 16.47], [-10.4, 3.73, 18.09], [-7.8, 1.87, 18.09], [-7.18, 3.73, 18.09], [-9.78, 1.87, 18.09], [-10.4, 0.93, 19.7], [-7.8, 4.66, 19.7], [-7.18, 0.93, 19.7], [-9.78, 4.66, 19.7], [-10.4, 3.73, 21.32], [-7.8, 1.87, 21.32], [-7.18, 3.73, 21.32], [-9.78, 1.87, 21.32], [-0.02, 0.95, 22.92], [-7.81, 4.68, 22.91], [-7.16, 0.93, 22.93], [-9.78, 4.7, 22.91], [-0.02, 3.76, 24.5], [-7.81, 1.86, 24.53], [-7.19, 3.72, 24.52], [-9.78, 1.91, 24.52], [-0.04, 1.05, 26.14], [-7.83, 4.65, 26.12], [-7.16, 0.9, 26.12], [-9.79, 4.79, 26.06], [-10.31, 4.02, 27.73], [-7.85, 1.69, 27.73], [-7.18, 3.6, 27.64], [-9.81, 2.08, 27.66], [-1.0, 5.12, 39.24], [-3.59, 3.71, 39.32], [-1.08, 2.32, 39.28], [-3.59, 0.93, 39.31], [-4.52, 5.12, 36.86], [-1.92, 0.92, 36.92], [-4.49, 2.32, 36.92], [-1.92, 3.72, 36.92], [-2.79, 2.32, 34.55], [-0.2, 3.72, 34.55], [-2.8, 5.12, 34.55], [-0.19, 0.92, 34.55], [-1.09, 5.09, 32.25], [-3.69, 3.75, 32.15], [-1.03, 2.31, 32.23], [-3.68, 0.97, 32.21], [-4.55, 5.39, 29.8], [-1.92, 0.96, 30.11], [-4.57, 2.54, 29.74], [-2.04, 3.84, 29.57], [-6.2, 2.32, 39.24], [-8.79, 0.91, 39.32], [-6.28, 5.12, 39.28], [-8.79, 3.73, 39.31], [-9.72, 2.32, 36.86], [-7.12, 3.72, 36.92], [-9.69, 5.12, 36.92], [-7.12, 0.92, 36.92], [-8.0, 5.12, 34.55], [-5.4, 0.92, 34.55], [-8.0, 2.32, 34.55], [-5.4, 3.72, 34.55], [-6.26, 2.34, 32.18], [-8.87, 0.91, 32.21], [-6.24, 5.13, 32.2], [-8.88, 3.7, 32.16], [-9.79, 2.2, 29.71], [-7.15, 3.81, 29.49], [-9.73, 5.0, 29.97], [-7.26, 0.86, 30.0]], "largest_force_eV_per_A": 0.024}, "notes_on_the_results": {"warnings": ["The Fermi level has reached r²SCAN's own conduction band, whose carriers hold it back, so the barriers are less sure. The edges are read just behind the relaxed atoms.", "A negative barrier's size isn't reliable, since the edges were corrected after the charge had settled, and the k-mesh misses the band's extremum. It means that there is little or no barrier, and that the other is about the gap."]}, "run_times": ["structure search with the learned potential PET-MAD and D3 (152 atoms): 253 s on 16 vCPUs (AMD EPYC).", "r²SCAN+rVV10 potentials and edges of a bulk crystal in our DFT code (4 atoms): 4 s on 16 vCPUs (AMD EPYC).", "HSE06 band edges of a bulk crystal in our DFT code (4 atoms): 13 s on 16 vCPUs (Intel Xeon).", "r²SCAN+rVV10 relaxation of a slab in our DFT code, 3 runs (40 to 152 atoms): 43 to 299 s each on 16 vCPUs (AMD EPYC).", "r²SCAN+rVV10 single point of a slab in our DFT code, 3 runs (40 to 152 atoms): 12 to 226 s each on 16 vCPUs (AMD EPYC)."]}